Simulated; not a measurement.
{"series": "The 180° wall on (21-30), an IDB* with a kink every 2½ cells, whose step moves those kinks, in GaN alloyed with Sc, in arrangement 1", "what_changes": "the share of its Ga that is replaced", "about": "These values are gathered from the members' own records, and the series may have further members that aren't given here. A pair of members is compared in the methods that have both. The methods disagree on it if two put it in opposite orders, each by more than any stated margin, and it's otherwise too close to tell if one is within that margin. Signs are counted likewise. A percentage is null where the mean size is within the margin. Agreement between methods doesn't show that they're right.", "quantities": [{"quantity": "the wall's energy, in mJ/m²", "methods_and_checks": ["Plane-wave PAW DFT at 0 K in the DFT code. The structures are r²SCAN+rVV10's, and the other methods are single points on those, scaled to their own lattices. No directly measured wall energy was found to check these against."], "members": [{"member": "6.5%", "r²SCAN+rVV10": 339.0, "r²SCAN": 319.0, "PBEsol": 314.0, "LDA": 340.0, "HSE06": 308.0}, {"member": "13.0%", "r²SCAN+rVV10": 314.0, "r²SCAN": 295.0, "PBEsol": 288.0, "LDA": 311.0, "HSE06": 284.0}, {"member": "18.5%", "r²SCAN+rVV10": 297.0, "r²SCAN": 280.0, "PBEsol": 272.0, "LDA": 294.0, "HSE06": 269.0}, {"member": "25.0%", "r²SCAN+rVV10": 287.0, "r²SCAN": 270.0, "PBEsol": 261.0, "LDA": 283.0, "HSE06": 259.0}, {"member": "31.5%", "r²SCAN+rVV10": 259.0, "r²SCAN": 245.0, "PBEsol": 235.0, "LDA": 253.0, "HSE06": 236.0}, {"member": "37.0%", "r²SCAN+rVV10": 232.0, "r²SCAN": 220.0, "PBEsol": 212.0, "LDA": 227.0, "HSE06": 213.0}, {"member": "43.5%", "r²SCAN+rVV10": 223.0, "r²SCAN": 213.0, "PBEsol": 204.0, "LDA": 219.0, "HSE06": 206.0}, {"member": "50.0%", "r²SCAN+rVV10": 201.0, "r²SCAN": 193.0, "PBEsol": 185.0, "LDA": 198.0, "HSE06": 188.0}], "agreement": {"margin": 10.0, "all methods": {"on_each_member's_sign": {"agree": 8, "disagree": 0}, "on_each_pair's_order": {"agree": 26, "disagree": 0, "too_close_to_tell": 2}}, "r²SCAN against r²SCAN+rVV10": {"on_each_member's_sign": {"agree": 8, "disagree": 0}, "on_each_pair's_order": {"agree": 26, "disagree": 0, "too_close_to_tell": 2}, "mean_difference": -14.6, "mean_absolute_difference_as_percent_of_the_mean_size": 5.4, "mean_absolute_difference_in_changes_between_members_as_percent_of_their_mean_size": 8.9}, "PBEsol against r²SCAN+rVV10": {"on_each_member's_sign": {"agree": 8, "disagree": 0}, "on_each_pair's_order": {"agree": 26, "disagree": 0, "too_close_to_tell": 2}, "mean_difference": -22.6, "mean_absolute_difference_as_percent_of_the_mean_size": 8.4, "mean_absolute_difference_in_changes_between_members_as_percent_of_their_mean_size": 7.4}, "LDA against r²SCAN+rVV10": {"on_each_member's_sign": {"agree": 8, "disagree": 0}, "on_each_pair's_order": {"agree": 26, "disagree": 0, "too_close_to_tell": 2}, "mean_difference": -3.38, "mean_absolute_difference_as_percent_of_the_mean_size": 1.3, "mean_absolute_difference_in_changes_between_members_as_percent_of_their_mean_size": 3.8}, "HSE06 against r²SCAN+rVV10": {"on_each_member's_sign": {"agree": 8, "disagree": 0}, "on_each_pair's_order": {"agree": 26, "disagree": 0, "too_close_to_tell": 2}, "mean_difference": -23.6, "mean_absolute_difference_as_percent_of_the_mean_size": 8.8, "mean_absolute_difference_in_changes_between_members_as_percent_of_their_mean_size": 13.6}}}]}